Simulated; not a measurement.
{"material": "P-6m2 MoP(0001) on Pnna SnWO₄(010)", "family": "metals on semiconductors and insulators", "design": {"substrate": "SnWO4", "film": "MoP", "fit": 1}, "method": "One abrupt interface between two stoichiometric slabs in vacuum, at 0 K, with the film strained to the substrate. Indices are on the axes of each space group's standard setting. Each crystal was relaxed beforehand in r²SCAN+rVV10 in VASP. The learned potential PET-MAD ranked its faces and endings, and with D3 chose the arrangement, and but for magnetic metals and some other magnets set the film's thinning and inner displacements and each slab's far face, which DFT holds as they are. r²SCAN+rVV10 in our DFT code (PAW, 480 eV, dipole correction) relaxed up to 6 Å on each side of the interface, and the same atoms of each slab alone, for up to three pairs of endings. The values are those of the pair with the highest work of separation less the cost of its two cuts, which is the potential's less what the bare slabs gain in DFT. Band edges are those of the unstrained bulk crystals in HSE06, plus any spin–orbit shift from r²SCAN in VASP, lined up by the atoms' potentials in each slab's middle, and followed to the interface along any field there.", "check_against_measurements": {"summary": "The barriers were compared with published measurements on 249 pairs, whatever face was measured and with a pair's two barriers related by its measured gap, and were 0.45 eV off for electrons and 0.53 for holes (root mean square), with the largest misses on wide gaps. Their differences between two substrates under one metal beat predicting none, though for electrons only narrowly without the gaps of over 5 eV, but those between two metals on one substrate didn't: they were 0.44 eV off against 0.38, though 70% of those measured at 0.2 eV or more had the right sign. The works were compared with those of 62 pairs, mostly from liquid drops on ceramics or glass and then raised by 28% (the median by which the solid metals' calculated surface energies exceed their liquids' measured surface tensions), and were 0.76 J/m² too high on average, most of all on nitrides, SiC and diamond, and their differences were worse than predicting none (1.04 against 0.54 J/m²). The dipole is unchecked. Where two metals' barriers were calculated to differ by 0.65 eV or more, the measured difference was typically a third of that, so a ranking of metals is the calculation's, and may not hold in real contacts. The 25 electron barriers that were calculated at 0.6 eV or less, with 1.5 eV or more for holes, were 0.5 eV too low on average. About a fifth of the library was added after this comparison: most of its magnets, ordered alloys and semimetals, every crystal of over 24 atoms, and those with Pr, Nd or a noble gas. Eleven electron barriers with those metals, seven of them Cr's, were then 0.77 eV off, or 0.43 without Cr on BN, which was 2.2 eV too low. Three more were stopped unfinished.", "properties": {"electron barrier": {"bar": "missed, with an error in a change of substrate of 0.63 eV, against a bar of 0.40 and 1.31 for predicting no change", "least_change_taken_as_resolved": "0.65 eV"}, "hole barrier": {"bar": "missed, with an error in a change of substrate of 0.80 eV, against a bar of 0.40 and 1.71 for predicting no change", "least_change_taken_as_resolved": "0.8 eV"}}, "failed": {"a barrier's change between two metals on one substrate": "an error of 0.44 eV, against a bar of 0.40 and 0.38 for predicting no change", "work of separation": "an error in a change of 1.04 J/m², against a bar of 0.45 and 0.54 for predicting no change"}}, "known_limit": "Against measurements of liquid metals on crystals with a gap, this method's works of separation did worse than predicting no change. They are those of ideal, clean faces, and can be many times the measured ones, above all on diamond, SiC and nitrides.", "warnings": ["Nothing tests how far the two crystals would react in time, or whether this interface could be grown. Other faces, endings or oxygen contents can give very different values."], "caution": "Some of these results are doubtful; see the notes after them.", "substrate": {"formula": "SnWO4", "space_group": "Pnna", "lattice_lengths_A": [5.564, 11.667, 4.98], "face": "(010)", "cells_in_the_ending": 1, "outer_planes_before_relaxing": "Sn, O₂ at 1.2 Å, O₂ at 2.4 Å, W₂ at 2.9 Å (the cut goes through a plane of Sn₂, and leaves it partly filled, with Sn)", "on_the_relaxed_bare_face": "each element's outermost atom lies at a depth of 0.0 Å for Sn, 0.8 Å for O and 2.5 Å for W", "hse06_gap_eV": 1.78, "r2scan_rvv10_gap_without_spin_orbit_coupling_eV": 1.25, "spin_orbit_coupling_included": true, "bare_ionisation_energy_eV": 5.54, "bare_electron_affinity_eV": 3.76}, "film": {"formula": "MoP", "space_group": "P-6m2", "lattice_lengths_A": [3.229, 3.229, 3.18], "face": "(0001)", "cells_in_the_ending": 1, "outer_planes_before_relaxing": "Mo, P at 1.6 Å", "on_the_relaxed_bare_face": "each element's outermost atom lies at a depth of 0.0 Å for Mo and 1.4 Å for P", "note": "The lattice lengths are the unstrained crystal's, and the bare levels the strained film's.", "bare_work_function_eV": 4.2}, "fit": "6 cells of MoP(0001) on 2 of SnWO₄(010), with [10-10] along [100], in 55.4 Å² and 144 atoms; the film is strained by +2.8% and −0.5% in the plane and −0.5% along its normal", "values": {"electron_barrier_eV": 0.11, "hole_barrier_eV": 1.67, "work_of_separation_J_per_m2": 1.57, "shortest_distance_across_A": 2.08, "interface_dipole_eV": 0.33}, "standard_errors": {"electron_barrier_eV": 0.2, "hole_barrier_eV": 0.2, "interface_dipole_eV": 0.2}, "definitions": {"electron_barrier_eV": "The substrate's conduction edge less the Fermi level.", "hole_barrier_eV": "The Fermi level less the substrate's valence edge.", "work_of_separation_J_per_m2": "The energy to part the interface into two relaxed slabs, with the film still strained.", "shortest_distance_across_A": "The shortest distance between an atom of the substrate and one of the film.", "interface_dipole_eV": "How far joining raises the film's levels against the substrate's, from where a common vacuum level puts them.", "standard_errors": "Rough allowances for tied endings, a field in a slab, charge in r²SCAN's bands or a semimetal's gap on the k-mesh. They aren't statistical, and leave out the method's own error."}, "search": ["the learned potential PET-MAD, with D3's dispersion, relaxed 32 placings of 2 pairs of endings, and has a work of separation of 1.60 J/m² for this one", "SnWO₄ ends, before relaxing and in one cell of its face, in Sn, O₂ at 1.2 Å, O₂ at 2.4 Å, W₂ at 2.9 Å (the cut goes through a plane of Sn₂, and leaves it partly filled, with Sn)", "MoP ends, before relaxing and in one cell of its face, in Mo, P at 1.6 Å"], "other_endings": ["in the same DFT with MoP ending in P, Mo at 1.6 Å, which ranks 0.72 J/m² behind: electron barrier 0.68 eV, hole barrier 1.10 eV, dipole +1.22 eV and work of separation 0.86 J/m², with a bare work function of 5.66 eV for MoP and P–Sn nearest across (its joined cell's furthest atom, of Sn, moved 0.54 Å)"], "bonding": "shortest distance across 2.08 Å (Mo–O, the film's atom first); contacts within 1.17 times their covalent radii and 0.7 Å of both atoms' shortest: Mo–O 7.2 per nm² at 2.08–2.31 Å, Mo–Sn 5.4 per nm² at 2.50–2.70 Å", "structure": {"cell_A": [[0.0, 5.564, 0.0], [-9.959, 0.0, 0.0], [0.0, 0.0, 50.4]], "symbols": "Sn O O O O W W O O O O Sn Sn O O O O W W O O O O Sn Sn O O O O W W O O O O Sn Sn O O O O W W O O O O Sn Sn O O O O W W O O O O Sn Sn O O O O W W O O O O Sn Sn O O O O W W O O O O Sn Sn O O O O W W O O O O Sn P Mo P Mo P Mo P Mo P Mo P Mo P Mo P Mo P Mo P Mo P Mo P Mo P Mo P Mo P Mo P Mo P Mo P Mo P Mo P Mo P Mo P Mo P Mo P Mo", "substrate_atoms": 96, "positions_from_the_learned_potential_A": [[-1.22, 3.9, 7.64], [-4.51, 4.72, 8.54], [-0.6, 2.09, 8.49], [-2.66, 0.75, 9.63], [-2.23, 3.66, 9.58], [-1.28, 1.72, 10.16], [-3.75, 4.56, 10.2], [-5.14, 0.43, 10.74], [-9.7, 3.18, 10.77], [-2.99, 5.02, 11.89], [-2.0, 2.25, 11.83], [-1.39, 4.17, 13.06], [-3.59, 1.39, 13.06], [-2.0, 0.55, 14.28], [-2.98, 3.33, 14.28], [-0.0, 4.86, 15.42], [-4.98, 2.08, 15.42], [-3.73, 3.68, 15.98], [-1.24, 0.89, 15.98], [-2.49, 4.86, 16.53], [-2.49, 2.08, 16.53], [-0.49, 0.55, 17.68], [-4.49, 3.33, 17.68], [-1.1, 4.17, 18.89], [-3.88, 1.39, 18.89], [-4.49, 5.01, 20.11], [-0.49, 2.23, 20.11], [-2.49, 0.7, 21.25], [-2.49, 3.48, 21.25], [-1.24, 1.89, 21.81], [-3.73, 4.67, 21.81], [-4.98, 0.7, 22.37], [-0.0, 3.48, 22.37], [-2.98, 5.01, 23.51], [-2.0, 2.23, 23.51], [-1.39, 4.17, 24.73], [-3.59, 1.39, 24.73], [-1.97, 0.61, 26.0], [-2.97, 3.42, 26.04], [-0.02, 4.87, 27.24], [-5.03, 2.17, 27.24], [-3.71, 3.63, 27.73], [-1.19, 0.72, 27.7], [-2.53, 4.95, 28.3], [-2.54, 2.07, 28.27], [-0.44, 0.66, 29.48], [-4.37, 3.38, 29.54], [-3.74, 1.29, 29.78], [-6.2, 3.9, 7.64], [-9.49, 4.72, 8.54], [-5.58, 2.09, 8.49], [-7.64, 0.75, 9.63], [-7.21, 3.66, 9.58], [-6.26, 1.72, 10.16], [-8.73, 4.56, 10.2], [-0.17, 0.43, 10.74], [-4.72, 3.18, 10.77], [-7.97, 5.02, 11.89], [-6.98, 2.25, 11.83], [-6.37, 4.17, 13.06], [-8.57, 1.39, 13.06], [-6.98, 0.55, 14.28], [-7.96, 3.33, 14.28], [-4.98, 4.86, 15.42], [-9.96, 2.08, 15.42], [-8.71, 3.68, 15.98], [-6.22, 0.89, 15.98], [-7.47, 4.86, 16.53], [-7.47, 2.08, 16.53], [-5.47, 0.55, 17.68], [-9.47, 3.33, 17.68], [-6.08, 4.17, 18.89], [-8.86, 1.39, 18.89], [-9.47, 5.01, 20.11], [-5.47, 2.23, 20.11], [-7.47, 0.7, 21.25], [-7.47, 3.48, 21.25], [-6.22, 1.89, 21.81], [-8.71, 4.67, 21.81], [-9.96, 0.7, 22.37], [-4.98, 3.48, 22.37], [-7.96, 5.01, 23.51], [-6.98, 2.23, 23.51], [-6.37, 4.17, 24.73], [-8.57, 1.39, 24.73], [-6.94, 0.59, 25.88], [-7.88, 3.39, 26.1], [-4.97, 4.94, 27.23], [-0.06, 2.16, 27.27], [-8.76, 3.52, 27.75], [-6.18, 0.78, 27.55], [-7.57, 5.02, 28.26], [-7.59, 1.95, 28.25], [-5.71, 0.68, 29.47], [-9.06, 3.45, 29.59], [-8.24, 0.72, 29.82], [-9.81, 2.36, 42.76], [-9.81, 0.49, 41.19], [-9.82, 2.36, 39.6], [-9.81, 0.5, 38.02], [-9.78, 2.36, 36.44], [-9.74, 0.51, 34.87], [-9.84, 2.34, 33.17], [-0.14, 0.46, 31.74], [-3.17, 2.36, 42.76], [-3.18, 0.49, 41.19], [-3.18, 2.36, 39.6], [-3.17, 0.5, 38.02], [-3.19, 2.38, 36.46], [-3.19, 0.5, 34.93], [-3.2, 2.39, 33.32], [-3.05, 0.39, 32.03], [-1.51, 5.15, 42.76], [-1.52, 3.28, 41.19], [-1.52, 5.14, 39.6], [-1.51, 3.28, 38.02], [-1.5, 5.15, 36.44], [-1.49, 3.24, 34.93], [-1.45, 5.09, 33.44], [-1.6, 3.34, 31.88], [-6.49, 2.36, 42.76], [-6.49, 0.49, 41.19], [-6.5, 2.36, 39.6], [-6.49, 0.5, 38.02], [-6.52, 2.35, 36.4], [-6.53, 0.51, 34.8], [-6.52, 2.46, 32.98], [-6.27, 0.53, 31.65], [-4.83, 5.15, 42.76], [-4.84, 3.28, 41.19], [-4.84, 5.14, 39.6], [-4.83, 3.28, 38.02], [-4.87, 5.15, 36.42], [-4.89, 3.27, 34.86], [-4.86, 5.12, 33.28], [-4.64, 3.38, 31.69], [-8.15, 5.15, 42.76], [-8.15, 3.28, 41.19], [-8.16, 5.14, 39.6], [-8.15, 3.28, 38.02], [-8.13, 5.13, 36.4], [-8.14, 3.28, 34.79], [-8.15, 5.18, 33.05], [-8.44, 3.33, 31.58]], "relaxed_positions_A": [[-1.22, 3.9, 7.64], [-4.51, 4.72, 8.54], [-0.6, 2.09, 8.49], [-2.66, 0.75, 9.63], [-2.23, 3.66, 9.58], [-1.28, 1.72, 10.16], [-3.75, 4.56, 10.2], [-5.14, 0.43, 10.74], [-9.7, 3.18, 10.77], [-2.99, 5.02, 11.89], [-2.0, 2.25, 11.83], [-1.39, 4.17, 13.06], [-3.59, 1.39, 13.06], [-2.0, 0.55, 14.28], [-2.98, 3.33, 14.28], [-0.0, 4.86, 15.42], [-4.98, 2.08, 15.42], [-3.73, 3.68, 15.98], [-1.24, 0.89, 15.98], [-2.49, 4.86, 16.53], [-2.49, 2.08, 16.53], [-0.49, 0.55, 17.68], [-4.49, 3.33, 17.68], [-1.1, 4.17, 18.89], [-3.88, 1.39, 18.89], [-4.49, 5.01, 20.11], [-0.49, 2.23, 20.11], [-2.49, 0.7, 21.25], [-2.49, 3.48, 21.25], [-1.24, 1.89, 21.81], [-3.73, 4.67, 21.81], [-4.98, 0.7, 22.37], [-0.0, 3.48, 22.37], [-2.98, 5.01, 23.51], [-2.0, 2.23, 23.51], [-1.39, 4.17, 24.73], [-3.59, 1.39, 24.73], [-1.97, 0.58, 25.95], [-2.96, 3.37, 26.0], [-0.01, 4.82, 27.16], [-4.98, 2.11, 27.21], [-3.7, 3.58, 27.71], [-1.17, 0.68, 27.65], [-2.5, 4.92, 28.26], [-2.46, 2.06, 28.25], [-0.41, 0.64, 29.44], [-4.35, 3.33, 29.51], [-3.69, 1.22, 29.73], [-6.2, 3.9, 7.64], [-9.49, 4.72, 8.54], [-5.58, 2.09, 8.49], [-7.64, 0.75, 9.63], [-7.21, 3.66, 9.58], [-6.26, 1.72, 10.16], [-8.73, 4.56, 10.2], [-0.17, 0.43, 10.74], [-4.72, 3.18, 10.77], [-7.97, 5.02, 11.89], [-6.98, 2.25, 11.83], [-6.37, 4.17, 13.06], [-8.57, 1.39, 13.06], [-6.98, 0.55, 14.28], [-7.96, 3.33, 14.28], [-4.98, 4.86, 15.42], [-9.96, 2.08, 15.42], [-8.71, 3.68, 15.98], [-6.22, 0.89, 15.98], [-7.47, 4.86, 16.53], [-7.47, 2.08, 16.53], [-5.47, 0.55, 17.68], [-9.47, 3.33, 17.68], [-6.08, 4.17, 18.89], [-8.86, 1.39, 18.89], [-9.47, 5.01, 20.11], [-5.47, 2.23, 20.11], [-7.47, 0.7, 21.25], [-7.47, 3.48, 21.25], [-6.22, 1.89, 21.81], [-8.71, 4.67, 21.81], [-9.96, 0.7, 22.37], [-4.98, 3.48, 22.37], [-7.96, 5.01, 23.51], [-6.98, 2.23, 23.51], [-6.37, 4.17, 24.73], [-8.57, 1.39, 24.73], [-6.93, 0.58, 25.86], [-7.88, 3.34, 26.02], [-4.95, 4.9, 27.18], [-0.01, 2.1, 27.17], [-8.75, 3.47, 27.72], [-6.17, 0.73, 27.54], [-7.54, 4.97, 28.22], [-7.55, 1.95, 28.23], [-5.69, 0.66, 29.44], [-9.08, 3.43, 29.53], [-8.26, 0.67, 29.79], [-9.86, 2.36, 42.71], [-9.86, 0.49, 41.15], [-9.86, 2.36, 39.56], [-9.86, 0.49, 37.98], [-9.82, 2.37, 36.4], [-9.79, 0.51, 34.83], [-9.87, 2.36, 33.17], [-0.17, 0.51, 31.73], [-3.22, 2.36, 42.71], [-3.22, 0.49, 41.15], [-3.22, 2.36, 39.56], [-3.22, 0.49, 37.98], [-3.24, 2.38, 36.42], [-3.23, 0.5, 34.9], [-3.25, 2.4, 33.28], [-3.11, 0.42, 32.03], [-1.56, 5.14, 42.71], [-1.56, 3.27, 41.15], [-1.56, 5.14, 39.56], [-1.56, 3.28, 37.98], [-1.54, 5.16, 36.41], [-1.54, 3.24, 34.89], [-1.48, 5.08, 33.38], [-1.63, 3.3, 31.86], [-6.54, 2.36, 42.71], [-6.54, 0.49, 41.15], [-6.54, 2.36, 39.56], [-6.54, 0.49, 37.98], [-6.56, 2.36, 36.37], [-6.57, 0.52, 34.77], [-6.59, 2.47, 32.93], [-6.26, 0.55, 31.6], [-4.88, 5.14, 42.71], [-4.88, 3.27, 41.15], [-4.88, 5.14, 39.56], [-4.88, 3.28, 37.98], [-4.91, 5.15, 36.4], [-4.93, 3.27, 34.83], [-4.91, 5.11, 33.25], [-4.7, 3.36, 31.67], [-8.2, 5.14, 42.71], [-8.2, 3.27, 41.15], [-8.2, 5.14, 39.56], [-8.2, 3.28, 37.98], [-8.17, 5.13, 36.38], [-8.19, 3.28, 34.76], [-8.18, 5.2, 33.03], [-8.51, 3.33, 31.54]], "largest_force_eV_per_A": 0.058}, "notes_on_the_results": {"warnings": ["SnWO₄'s bare levels, and so the dipole, are those of its partly filled plane, and may be far from a real surface's. So may the line-up, where the crystals hardly bond.", "The Fermi level has reached r²SCAN's own conduction band, whose carriers hold it back, so the barriers are less sure. The edges are read just behind the relaxed atoms.", "The joined cell has rearranged, moving an atom of Sn in SnWO₄ by 1.2 Å, and another search could end elsewhere."]}, "run_times": ["structure search with the learned potential PET-MAD and D3 (144 atoms): 322 s on 16 vCPUs (AMD EPYC).", "r²SCAN+rVV10 potentials and edges of a bulk crystal in our DFT code (24 atoms): 9 s on 16 vCPUs (AMD EPYC).", "HSE06 band edges of a bulk crystal in our DFT code (24 atoms): 11 s on 60 vCPUs (AMD EPYC).", "r²SCAN+rVV10 relaxation of a slab in our DFT code, 5 runs (48 to 144 atoms): 44 to 674 s each on 16 vCPUs (AMD EPYC, Intel Xeon).", "r²SCAN+rVV10 single point of a slab in our DFT code, 5 runs (48 to 144 atoms): 33 to 647 s each on 16 vCPUs (AMD EPYC, Intel Xeon)."]}